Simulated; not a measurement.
{"formula": "CsSnH", "space_group": "P2_1/m", "property": "orbital make-up of the electronic states", "method": {"name": "r²SCAN+rVV10, with Löwdin's projections of the states", "program": "our DFT code", "known_error": "In our tests on 61 crystals, our DFT code and VASP agreed within 0.05 eV on a centre and 1 point on a share nine times in ten, but another choice of orbitals often changes a share by 10 to 60% of itself, and typically moves a centre by 0.1 eV, or by 0.3 for an early metal's d and 0.7 for a metal's p."}, "notes": ["Our DFT code projects the states on free atoms' orbitals, made orthogonal by Löwdin's method, and our own script averages over energy, so counts and shares are approximate.", "A shell's centre is the mean energy of the middle 80% of its filled states, over all its element's atoms, and its marks are the means around their 10% and 90% points. Its count includes its share of the bonds, so a formally empty shell has one too.", "Energies are from the valence-band top, and states are counted down to −12 eV, or −17 for Cs 5p, Sn 5s and Sn 5p. A shell may have gaps between its marks, so its centre is a mean and needn't be a level. Weight in a distant band can pull a mark far out, and the centre too.", "The shares of the highest filled and the lowest empty state are means over any states that are degenerate with them. Those within 0.3 eV can differ, since a flatter band nearby can outweigh that state.", "The rest of the states lies in shells that aren't named, such as most elements' outer s, or in no orbital, as between the atoms. Most metals' empty p shells aren't projected on, so their neighbours' counts and shares take in part of that weight.", "The empty d shell of Cs isn't projected on, so the other atoms' shares take in part of that weight.", "These states are calculated without spin–orbit coupling, which would split Cs 5p and Sn 5p."], "caution": "The crystal's structure or ground state is in some doubt; see the notes after the results.", "structure": {"cell": {"a": 5.77, "b": 4.695, "c": 7.81, "beta": 110.78}, "sites": [["Cs", "2e", 0.1602, 0.25, 0.2959], ["Sn", "2e", 0.421, 0.25, 0.8743], ["H", "2e", 0.1212, 0.25, 0.8979]], "relaxed_in": "r²SCAN+rVV10", "starting_structure": "a guess, made by putting other elements into another crystal's structure, and relaxing or resizing it with learned potentials"}, "values": {"filled_shells": {"Cs 5p": {"electrons_per_atom": 6.0, "centre_eV": -9.68, "lower_mark_eV": -10.0, "upper_mark_eV": -9.2}, "Sn 5s": {"electrons_per_atom": 1.6, "centre_eV": -6.52, "lower_mark_eV": -9.0, "upper_mark_eV": -2.4}, "Sn 5p": {"electrons_per_atom": 2.9, "centre_eV": -1.87, "lower_mark_eV": -5.7, "upper_mark_eV": -0.3}, "H 1s": {"electrons_per_atom": 1.2, "centre_eV": -4.51, "lower_mark_eV": -8.8, "upper_mark_eV": -2.7}}, "shares_within_0.3_eV_of_the_valence_band_top_percent": {"Sn 5p": 78, "Sn 5s": 4, "H 1s": 1, "the rest": 16}, "shares_within_0.3_eV_of_the_conduction_band_bottom_percent": {"Sn 5p": 56, "Sn 5s": 11, "H 1s": 6, "the rest": 26}, "shares_of_the_highest_filled_state_percent": {"Sn 5p": 79, "Sn 5s": 4, "the rest": 17}, "shares_of_the_lowest_empty_state_percent": {"Sn 5p": 54, "Sn 5s": 16, "H 1s": 5, "the rest": 25}}, "ground_state": {"method": "r²SCAN+rVV10", "program": "our DFT code", "energy_above_hull_meV_per_atom": 0, "magnetic_order": "none"}, "notes_on_the_results": {"notes": ["The highest energy at which Cs 5p holds most of the states is −9.44 eV, and the next band begins 0.75 eV above that.", "The remaining notes are on the crystal's structure and ground state.", "At its size, the gap in r²SCAN+rVV10 is typically 20 to 40% too narrow, by our tests, and can be under half the real one."]}, "run_times": {"this_property": ["Our DFT code, r²SCAN+rVV10 single point with density of states (6 atoms, 144 k-points, 1,056-point k-mesh for the density of states): 17 s on 16 vCPUs (Intel Xeon)."]}}